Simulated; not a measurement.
{"formula": "YHfPt", "space_group": "Pnma", "property": "plasma frequency and Fermi velocity", "method": {"name": "r²SCAN", "program": "The DFT code and BoltzTraP2 26.3.1", "known_error": "In our tests on 28 metals, its plasma frequencies missed the measured ones by 13% in the median and were mostly too high, most of all in the magnets Fe and FeSn, at 1.7 and 2.6 times the measured."}, "notes": ["BoltzTraP2 interpolated the bands from 882 irreducible k-points. The sums over the Fermi surface are at 300 K, without spin–orbit coupling. The plasma frequency is Drude's, unscreened. All electrons are taken to have one mean free path λ, which isn't calculated. Correlations that make electrons heavier are left out."], "caution": "The crystal's structure or ground state is in some doubt; see the notes after the results.", "values": {"plasma_frequency_eV": 2.44, "rms_fermi_velocity_1e5_m_per_s": 2.77, "resistivity_times_mean_free_path_1e-16_ohm_m2": 25.9, "lowest_plasma_frequency_eV": 2.33, "highest_plasma_frequency_eV": 2.54, "resistivity_times_mean_free_path_along_best_axis_1e-16_ohm_m2": 23.6, "resistivity_times_mean_free_path_along_worst_axis_1e-16_ohm_m2": 31.6}, "structure": {"cell": {"a": 7.141, "b": 4.662, "c": 8.136}, "sites": [["Y", "4c", 0.0188, 0.25, 0.1774], ["Hf", "4c", 0.1437, 0.25, 0.5783], ["Pt", "4c", 0.2738, 0.25, 0.905]], "relaxed_in": "r²SCAN", "starting_structure": "a guess, made by putting other elements into another crystal's structure, and relaxing or resizing it with learned potentials"}, "ground_state": {"method": "r²SCAN", "program": "dft", "energy_above_hull_meV_per_atom": 0, "magnetic_order": "none"}, "notes_on_the_results": {"notes": ["The plasma frequency is 2.54 eV along a, 2.45 along c and 2.33 along b, with a root mean square of 2.44. On their own k-mesh, these sums have 0.67 states per eV and atom at the Fermi level.", "The resistivity times λ is 23.6 × 10⁻¹⁶ Ω m² along c, 24.1 along a and 31.6 along b, with a harmonic mean of 25.9.", "The remaining notes are on the crystal's structure and ground state.", "Learned potentials relaxed some other structures of this formula and put them higher, and DFT didn't calculate them, so one may still be lower."]}, "run_times": {"this_property": ["r²SCAN single point with band energies, 7 runs (12 atoms, 168 k-points): from 12 s (bands at 60 k-points) to 51 s (bands at 882 k-points) on 16 vCPUs (AMD EPYC), summing to 3.0 min.", "BoltzTraP2, band interpolation and Boltzmann transport, 4 runs (12 atoms, 8 bands): from 3 s (60 irreducible k-points) to 6 s (882 irreducible k-points) on 4 vCPUs (AMD EPYC), summing to 17 s.", "Together these used 49 vCPU-minutes."]}}